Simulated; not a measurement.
{"series": "Ordered monolayers: R–OH → RO* + H*; bare monoclinic HfO₂(-111); 4.58 molecules per nm²", "what_changes": "the tail", "about": "These values are gathered from the members' own records, and the series may have further members that aren't given here. A pair of members is compared in the methods that have both. The methods disagree on it if two put it in opposite orders, each by more than any stated margin, and it's otherwise too close to tell if one is within that margin. Signs are counted likewise. A percentage is null where the mean size is within the margin. Agreement between methods doesn't show that they're right.", "quantities": [{"quantity": "the energy of the equation, per molecule, in eV", "methods_and_checks": ["Plane-wave PAW DFT in VASP 6.6.1, at 0 K with no vibrations. rev-vdW-DF2 relaxed the structures, and r²SCAN+rVV10, optB88-vdW and BEEF-vdW are single points on those. These calculations missed our marks against measured monolayers, as their changes of work function are off by 69 to 87%, mostly too negative, and their energies are unchecked. A second, harder search of 55 random layers found a packing over 0.1 eV lower for 3 of them, by up to 0.3 eV (16%). It moved their changes of work function, which depend strongly on the packing, by about 0.14 eV (12%) on average, and by up to 1.6 eV."], "members": [{"member": "R = butyl", "note": "Protons moved as it relaxed. In each cell the molecules have given 1 to the face, where by the equation they give 2. The values are of the relaxed structure.", "rev-vdW-DF2": -1.69, "r²SCAN+rVV10": -1.85, "optB88-vdW": -1.88, "BEEF-vdW": -1.23}, {"member": "R = octyl", "note": "Protons moved as it relaxed. In each cell the molecules have given 1 to the face, where by the equation they give 2. The values are of the relaxed structure.", "rev-vdW-DF2": -1.94, "r²SCAN+rVV10": -2.11, "optB88-vdW": -2.27, "BEEF-vdW": -1.37}, {"member": "R = dodecyl", "note": "Protons moved as it relaxed. In each cell the molecules have given 1 to the face, where by the equation they give 2. The values are of the relaxed structure.", "rev-vdW-DF2": -2.29, "r²SCAN+rVV10": -2.49, "optB88-vdW": -2.76, "BEEF-vdW": -1.56}, {"member": "R = octadecyl", "note": "Protons moved as it relaxed. In each cell the molecules have given 1 to the face, where by the equation they give 2. The values are of the relaxed structure.", "rev-vdW-DF2": -2.78, "r²SCAN+rVV10": -3.0, "optB88-vdW": -3.46, "BEEF-vdW": -1.83}], "agreement": {"margin": 0.1, "all methods": {"on_each_member's_sign": {"agree": 4, "disagree": 0}, "on_each_pair's_order": {"agree": 6, "disagree": 0}}, "r²SCAN+rVV10 against rev-vdW-DF2": {"on_each_member's_sign": {"agree": 4, "disagree": 0}, "on_each_pair's_order": {"agree": 6, "disagree": 0}, "mean_difference": -0.188, "mean_absolute_difference_as_percent_of_the_mean_size": 8.6, "mean_absolute_difference_in_changes_between_members_as_percent_of_their_mean_size": 5.8}, "optB88-vdW against rev-vdW-DF2": {"on_each_member's_sign": {"agree": 4, "disagree": 0}, "on_each_pair's_order": {"agree": 6, "disagree": 0}, "mean_difference": -0.417, "mean_absolute_difference_as_percent_of_the_mean_size": 19.2, "mean_absolute_difference_in_changes_between_members_as_percent_of_their_mean_size": 44.5}, "BEEF-vdW against rev-vdW-DF2": {"on_each_member's_sign": {"agree": 4, "disagree": 0}, "on_each_pair's_order": {"agree": 6, "disagree": 0}, "mean_difference": 0.677, "mean_absolute_difference_as_percent_of_the_mean_size": 31.1, "mean_absolute_difference_in_changes_between_members_as_percent_of_their_mean_size": 45.0}}}, {"quantity": "the change of work function, in eV", "methods_and_checks": ["Plane-wave PAW DFT in VASP 6.6.1, at 0 K with no vibrations. rev-vdW-DF2 relaxed the structures, and r²SCAN+rVV10, optB88-vdW and BEEF-vdW are single points on those. These calculations missed our marks against measured monolayers, as their changes of work function are off by 69 to 87%, mostly too negative, and their energies are unchecked. A second, harder search of 55 random layers found a packing over 0.1 eV lower for 3 of them, by up to 0.3 eV (16%). It moved their changes of work function, which depend strongly on the packing, by about 0.14 eV (12%) on average, and by up to 1.6 eV."], "members": [{"member": "R = butyl", "note": "Protons moved as it relaxed. In each cell the molecules have given 1 to the face, where by the equation they give 2. The values are of the relaxed structure.", "rev-vdW-DF2": -1.55, "r²SCAN+rVV10": -1.52, "optB88-vdW": -1.55, "BEEF-vdW": -1.47}, {"member": "R = octyl", "note": "Protons moved as it relaxed. In each cell the molecules have given 1 to the face, where by the equation they give 2. The values are of the relaxed structure.", "rev-vdW-DF2": -1.5, "r²SCAN+rVV10": -1.46, "optB88-vdW": -1.5, "BEEF-vdW": -1.42}, {"member": "R = dodecyl", "note": "Protons moved as it relaxed. In each cell the molecules have given 1 to the face, where by the equation they give 2. The values are of the relaxed structure.", "rev-vdW-DF2": -1.66, "r²SCAN+rVV10": -1.63, "optB88-vdW": -1.66, "BEEF-vdW": -1.59}, {"member": "R = octadecyl", "note": "Protons moved as it relaxed. In each cell the molecules have given 1 to the face, where by the equation they give 2. The values are of the relaxed structure.", "rev-vdW-DF2": -1.83, "r²SCAN+rVV10": -1.8, "optB88-vdW": -1.83, "BEEF-vdW": -1.75}], "agreement": {"margin": 0.3, "all methods": {"on_each_member's_sign": {"agree": 4, "disagree": 0}, "on_each_pair's_order": {"agree": 1, "disagree": 0, "too_close_to_tell": 5}}, "r²SCAN+rVV10 against rev-vdW-DF2": {"on_each_member's_sign": {"agree": 4, "disagree": 0}, "on_each_pair's_order": {"agree": 1, "disagree": 0, "too_close_to_tell": 5}, "mean_difference": 0.0325, "mean_absolute_difference_as_percent_of_the_mean_size": 2.0, "mean_absolute_difference_in_changes_between_members_as_percent_of_their_mean_size": null}, "optB88-vdW against rev-vdW-DF2": {"on_each_member's_sign": {"agree": 4, "disagree": 0}, "on_each_pair's_order": {"agree": 1, "disagree": 0, "too_close_to_tell": 5}, "mean_difference": 0.0, "mean_absolute_difference_as_percent_of_the_mean_size": 0.0, "mean_absolute_difference_in_changes_between_members_as_percent_of_their_mean_size": null}, "BEEF-vdW against rev-vdW-DF2": {"on_each_member's_sign": {"agree": 4, "disagree": 0}, "on_each_pair's_order": {"agree": 1, "disagree": 0, "too_close_to_tell": 5}, "mean_difference": 0.0775, "mean_absolute_difference_as_percent_of_the_mean_size": 4.7, "mean_absolute_difference_in_changes_between_members_as_percent_of_their_mean_size": null}}}]}